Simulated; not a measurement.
{"material": "P6₃/mmc Zr₂InN(0001) on P2/c LuTaO₄(010)", "family": "metals on semiconductors and insulators", "design": {"substrate": "LuTaO4", "film": "Zr2InN", "fit": 1}, "method": "One abrupt interface between two stoichiometric slabs in vacuum, at 0 K, with the film strained to the substrate. Indices are on the axes of each space group's standard setting. Each crystal was relaxed beforehand in r²SCAN+rVV10 in VASP. The learned potential PET-MAD ranked its faces and endings, and with D3 chose the arrangement, and but for magnetic metals and some other magnets set the film's thinning and inner displacements and each slab's far face, which DFT holds as they are. r²SCAN+rVV10 in our DFT code (PAW, 480 eV, dipole correction) relaxed up to 6 Å on each side of the interface, and the same atoms of each slab alone, for up to three pairs of endings. The values are those of the pair with the highest work of separation less the cost of its two cuts, which is the potential's less what the bare slabs gain in DFT. Band edges are those of the unstrained bulk crystals in HSE06, plus any spin–orbit shift from r²SCAN in VASP, lined up by the atoms' potentials in each slab's middle, and followed to the interface along any field there.", "check_against_measurements": {"summary": "The barriers were compared with published measurements on 249 pairs, whatever face was measured and with a pair's two barriers related by its measured gap, and were 0.45 eV off for electrons and 0.53 for holes (root mean square), with the largest misses on wide gaps. Their differences between two substrates under one metal beat predicting none, though for electrons only narrowly without the gaps of over 5 eV, but those between two metals on one substrate didn't: they were 0.44 eV off against 0.38, though 70% of those measured at 0.2 eV or more had the right sign. The works were compared with those of 62 pairs, mostly from liquid drops on ceramics or glass and then raised by 28% (the median by which the solid metals' calculated surface energies exceed their liquids' measured surface tensions), and were 0.76 J/m² too high on average, most of all on nitrides, SiC and diamond, and their differences were worse than predicting none (1.04 against 0.54 J/m²). The dipole is unchecked. Where two metals' barriers were calculated to differ by 0.65 eV or more, the measured difference was typically a third of that, so a ranking of metals is the calculation's, and may not hold in real contacts. The 25 electron barriers that were calculated at 0.6 eV or less, with 1.5 eV or more for holes, were 0.5 eV too low on average. About a fifth of the library was added after this comparison: most of its magnets, ordered alloys and semimetals, every crystal of over 24 atoms, and those with Pr, Nd or a noble gas. Eleven electron barriers with those metals, seven of them Cr's, were then 0.77 eV off, or 0.43 without Cr on BN, which was 2.2 eV too low. Three more were stopped unfinished.", "properties": {"electron barrier": {"bar": "missed, with an error in a change of substrate of 0.63 eV, against a bar of 0.40 and 1.31 for predicting no change", "least_change_taken_as_resolved": "0.65 eV"}, "hole barrier": {"bar": "missed, with an error in a change of substrate of 0.80 eV, against a bar of 0.40 and 1.71 for predicting no change", "least_change_taken_as_resolved": "0.8 eV"}}, "failed": {"a barrier's change between two metals on one substrate": "an error of 0.44 eV, against a bar of 0.40 and 0.38 for predicting no change", "work of separation": "an error in a change of 1.04 J/m², against a bar of 0.45 and 0.54 for predicting no change"}}, "known_limit": "Against measurements of liquid metals on crystals with a gap, this method's works of separation did worse than predicting no change. They are those of ideal, clean faces, and can be many times the measured ones, above all on diamond, SiC and nitrides. Where our DFT code holds a lanthanide's 4f shell in the core, it uses pslibrary's PAW files with an added f projector. That projector was set by agreement with VASP, so a repeat in VASP isn't wholly independent.", "warnings": ["The 4f electrons of Lu are held in the core, as for a trivalent atom, by pslibrary's PAW files with an added f projector that was set by agreement with VASP.", "Nothing tests how far the two crystals would react in time, or whether this interface could be grown. Other faces, endings or oxygen contents can give very different values."], "substrate": {"formula": "LuTaO4", "space_group": "P2/c", "lattice_lengths_A": [5.021, 5.373, 5.188], "face": "(010)", "cells_in_the_ending": 1, "outer_planes_before_relaxing": "O₂, Lu at 0.8 Å, Ta at 1.2 Å, O₂ at 1.9 Å", "on_the_relaxed_bare_face": "each element's outermost atom lies at a depth of 0.0 Å for O, 1.0 Å for Lu and 1.1 Å for Ta", "hse06_gap_eV": 5.71, "r2scan_rvv10_gap_without_spin_orbit_coupling_eV": 4.63, "spin_orbit_coupling_included": true, "bare_ionisation_energy_eV": 8.83, "bare_electron_affinity_eV": 3.13}, "film": {"formula": "Zr2InN", "space_group": "P6_3/mmc", "lattice_lengths_A": [3.285, 3.285, 14.876], "face": "(0001)", "cells_in_the_ending": 1, "outer_planes_before_relaxing": "Zr, N at 1.3 Å, Zr at 2.5 Å", "on_the_relaxed_bare_face": "each element's outermost atom lies at a depth of 0.0 Å for Zr, 1.2 Å for N and 4.9 Å for In", "note": "The lattice lengths are the unstrained crystal's, and the bare levels the strained film's.", "bare_work_function_eV": 4.61}, "fit": "8 cells of Zr₂InN(0001) on 3 of LuTaO₄(010), with [11-20] along [101], in 77.7 Å² and 208 atoms; the film is strained by +4.7% and −0.7% in the plane and −1.6% along its normal", "values": {"electron_barrier_eV": 1.07, "hole_barrier_eV": 4.64, "work_of_separation_J_per_m2": 1.76, "shortest_distance_across_A": 2.06, "interface_dipole_eV": 0.42}, "standard_errors": {}, "definitions": {"electron_barrier_eV": "The substrate's conduction edge less the Fermi level.", "hole_barrier_eV": "The Fermi level less the substrate's valence edge.", "work_of_separation_J_per_m2": "The energy to part the interface into two relaxed slabs, with the film still strained.", "shortest_distance_across_A": "The shortest distance between an atom of the substrate and one of the film.", "interface_dipole_eV": "How far joining raises the film's levels against the substrate's, from where a common vacuum level puts them."}, "search": ["the learned potential PET-MAD, with D3's dispersion, relaxed 32 placings of 2 pairs of endings, and has a work of separation of 1.98 J/m² for this one", "LuTaO₄ ends, before relaxing and in one cell of its face, in O₂, Lu at 0.8 Å, Ta at 1.2 Å, O₂ at 1.9 Å", "Zr₂InN ends, before relaxing and in one cell of its face, in Zr, N at 1.3 Å, Zr at 2.5 Å"], "other_endings": ["in the same DFT with Zr₂InN ending in In, Zr at 2.5 Å, which ranks 1.19 J/m² behind: electron barrier 1.13 eV, hole barrier 4.58 eV, dipole −0.08 eV and work of separation 0.59 J/m², with a bare work function of 4.17 eV for Zr₂InN and In–O nearest across (its joined cell's furthest atom, of O, moved 0.87 Å; less sure, for an unsettled relaxation)"], "bonding": "shortest distance across 2.06 Å (Zr–O, the film's atom first); contacts within 1.17 times their covalent radii and 0.7 Å of both atoms' shortest: Zr–O 18.0 per nm² at 2.06–2.72 Å, Zr–Ta 2.6 per nm² at 2.84–2.86 Å", "structure": {"cell_A": [[-4.493, 5.161, 0.0], [-10.57, -5.161, 0.0], [0.0, 0.0, 48.0]], "symbols": "O O Lu Ta O O O O Ta Lu O O O O Lu Ta O O O O Ta Lu O O O O Lu Ta O O O O Ta Lu O O O O Lu Ta O O O O Ta Lu O O O O Lu Ta O O O O Ta Lu O O O O Lu Ta O O O O Ta Lu O O O O Lu Ta O O O O Ta Lu O O O O Lu Ta O O O O Ta Lu O O O O Lu Ta O O O O Ta Lu O O O O Lu Ta O O O O Ta Lu O O O O Lu Ta O O O O Ta Lu O O O O Lu Ta O O O O Ta Lu O O In Zr N Zr In Zr N Zr In Zr N Zr In Zr N Zr In Zr N Zr In Zr N Zr In Zr N Zr In Zr N Zr In Zr N Zr In Zr N Zr In Zr N Zr In Zr N Zr In Zr N Zr In Zr N Zr In Zr N Zr In Zr N Zr", "substrate_atoms": 144, "positions_from_the_learned_potential_A": [[-8.39, 2.39, 6.64], [-6.41, 0.19, 6.64], [-5.16, -1.29, 7.6], [-7.4, 1.29, 7.72], [-3.71, 0.05, 8.49], [-6.07, 2.53, 8.49], [-6.36, -0.03, 9.3], [-8.44, 2.61, 9.3], [-7.14, 3.87, 9.99], [-4.89, 1.29, 10.35], [-5.97, 3.03, 11.17], [-3.81, -0.46, 11.17], [-8.59, 2.11, 12.06], [-6.21, 0.47, 12.06], [-5.15, -1.29, 12.87], [-7.4, 1.29, 13.25], [-3.69, -0.0, 13.96], [-6.09, 2.58, 13.96], [-6.35, 0.0, 14.68], [-8.45, 2.58, 14.68], [-2.64, -1.29, 15.39], [-4.89, 1.29, 15.77], [-5.94, 3.05, 16.58], [-3.83, -0.47, 16.58], [-8.59, 2.11, 17.43], [-6.21, 0.47, 17.43], [-5.15, -1.29, 18.24], [-7.4, 1.29, 18.62], [-3.69, -0.0, 19.33], [-6.09, 2.58, 19.33], [-6.35, 0.0, 20.05], [-8.45, 2.58, 20.05], [-2.64, -1.29, 20.76], [-4.89, 1.29, 21.14], [-5.94, 3.05, 21.95], [-3.83, -0.47, 21.95], [-8.57, 2.05, 22.87], [-6.22, 0.44, 22.88], [-5.16, -1.33, 23.61], [-7.4, 1.23, 24.05], [-3.71, 0.05, 24.71], [-6.09, 2.56, 24.71], [-6.36, -0.02, 25.64], [-8.53, 2.62, 25.41], [-2.67, -1.29, 26.0], [-4.88, 1.33, 26.41], [-6.34, 2.79, 27.3], [-3.67, -0.35, 27.29], [-3.37, 2.39, 6.64], [-1.39, 0.19, 6.64], [-4.63, 3.87, 7.6], [-2.38, 1.29, 7.72], [-13.75, 0.05, 8.49], [-11.62, -2.63, 8.49], [-1.33, -0.03, 9.3], [-3.42, 2.61, 9.3], [-12.68, -1.29, 9.99], [-10.44, -3.87, 10.35], [-11.52, -2.13, 11.17], [-13.85, -0.46, 11.17], [-3.57, 2.11, 12.06], [-1.19, 0.47, 12.06], [-4.62, 3.87, 12.87], [-2.38, 1.29, 13.25], [-13.73, -0.0, 13.96], [-11.64, -2.58, 13.96], [-1.33, 0.0, 14.68], [-3.43, 2.58, 14.68], [-12.68, -1.29, 15.39], [-10.44, -3.87, 15.77], [-11.49, -2.11, 16.58], [-13.87, -0.47, 16.58], [-3.57, 2.11, 17.43], [-1.19, 0.47, 17.43], [-4.62, 3.87, 18.24], [-2.38, 1.29, 18.62], [-13.73, -0.0, 19.33], [-11.64, -2.58, 19.33], [-1.33, 0.0, 20.05], [-3.43, 2.58, 20.05], [-12.68, -1.29, 20.76], [-10.44, -3.87, 21.14], [-11.49, -2.11, 21.95], [-13.87, -0.47, 21.95], [-3.55, 2.14, 22.85], [-1.2, 0.52, 22.89], [-4.61, 3.9, 23.62], [-2.38, 1.35, 24.04], [-13.7, 0.04, 24.82], [-11.67, -2.54, 24.83], [-1.3, -0.02, 25.47], [-3.45, 2.67, 25.54], [-12.62, -1.19, 26.28], [-10.36, -3.76, 26.28], [-11.82, -2.65, 27.6], [-13.98, -0.26, 27.6], [-8.92, -2.77, 6.64], [-11.43, 0.19, 6.64], [-10.18, -1.29, 7.6], [-7.93, -3.87, 7.72], [-8.73, 0.05, 8.49], [-6.6, -2.63, 8.49], [-11.38, -0.03, 9.3], [-8.97, -2.55, 9.3], [-7.66, -1.29, 9.99], [-9.91, 1.29, 10.35], [-6.5, -2.13, 11.17], [-8.83, -0.46, 11.17], [-9.12, -3.05, 12.06], [-11.23, 0.47, 12.06], [-10.17, -1.29, 12.87], [-7.93, -3.87, 13.25], [-8.71, -0.0, 13.96], [-6.62, -2.58, 13.96], [-11.37, 0.0, 14.68], [-8.97, -2.58, 14.68], [-7.66, -1.29, 15.39], [-9.91, 1.29, 15.77], [-6.47, -2.11, 16.58], [-8.85, -0.47, 16.58], [-9.12, -3.05, 17.43], [-11.23, 0.47, 17.43], [-10.17, -1.29, 18.24], [-7.93, -3.87, 18.62], [-8.71, -0.0, 19.33], [-6.62, -2.58, 19.33], [-11.37, 0.0, 20.05], [-8.97, -2.58, 20.05], [-7.66, -1.29, 20.76], [-9.91, 1.29, 21.14], [-6.47, -2.11, 21.95], [-8.85, -0.47, 21.95], [-9.11, -3.09, 22.78], [-11.23, 0.53, 22.79], [-10.18, -1.28, 23.58], [-7.93, -3.85, 23.97], [-8.69, -0.03, 24.85], [-6.67, -2.58, 24.85], [-11.32, -0.09, 25.27], [-9.04, -2.47, 25.26], [-7.75, -1.36, 26.31], [-10.0, 1.2, 26.29], [-6.33, -2.29, 27.66], [-8.52, 0.17, 27.67], [-8.74, 0.04, 41.36], [-6.94, -0.62, 38.9], [-7.36, 1.32, 37.7], [-8.75, 0.03, 36.46], [-6.94, -0.65, 34.02], [-8.75, 0.02, 31.58], [-7.38, 1.33, 30.34], [-6.97, -0.66, 29.12], [-11.95, -0.6, 41.36], [-10.14, -1.27, 38.9], [-10.57, 0.67, 37.7], [-11.95, -0.61, 36.46], [-10.14, -1.29, 34.02], [-11.9, -0.56, 31.54], [-10.56, 0.68, 30.31], [-10.16, -1.31, 28.9], [-4.58, 3.91, 41.36], [-13.34, -1.91, 38.9], [-13.77, 0.03, 37.7], [-4.59, 3.9, 36.46], [-13.35, -1.94, 34.02], [-4.56, 3.94, 31.64], [-13.75, 0.05, 30.39], [-13.32, -1.89, 29.12], [-7.79, 3.27, 41.36], [-5.98, 2.61, 38.9], [-1.91, -0.62, 37.7], [-7.79, 3.26, 36.46], [-5.98, 2.58, 34.02], [-7.81, 3.26, 31.59], [-1.89, -0.59, 30.38], [-5.87, 2.54, 29.29], [-6.5, -2.54, 41.36], [-9.18, 1.96, 38.9], [-5.12, -1.26, 37.7], [-6.5, -2.55, 36.46], [-9.19, 1.93, 34.02], [-6.52, -2.54, 31.57], [-5.11, -1.27, 30.33], [-9.25, 1.92, 29.2], [-9.7, -3.18, 41.36], [-7.89, -3.85, 38.9], [-8.32, -1.91, 37.7], [-9.71, -3.19, 36.46], [-12.39, 1.29, 34.02], [-9.65, -3.14, 31.55], [-8.32, -1.89, 30.29], [-7.93, -3.87, 28.91], [-2.34, 1.33, 41.36], [-11.1, -4.49, 38.9], [-11.52, -2.55, 37.7], [-2.34, 1.32, 36.46], [-11.1, -4.52, 34.02], [-2.31, 1.36, 31.65], [-11.5, -2.52, 30.38], [-11.04, -4.43, 29.2], [-5.54, 0.69, 41.36], [-3.73, 0.03, 38.9], [-4.16, 1.96, 37.7], [-5.55, 0.68, 36.46], [-3.74, -0.0, 34.02], [-5.6, 0.63, 31.64], [-4.12, 2.01, 30.56], [-3.77, 0.16, 29.28]], "relaxed_positions_A": [[-8.39, 2.39, 6.64], [-6.41, 0.19, 6.64], [-5.16, -1.29, 7.6], [-7.4, 1.29, 7.72], [-3.71, 0.05, 8.49], [-6.07, 2.53, 8.49], [-6.36, -0.03, 9.3], [-8.44, 2.61, 9.3], [-7.14, 3.87, 9.99], [-4.89, 1.29, 10.35], [-5.97, 3.03, 11.17], [-3.81, -0.46, 11.17], [-8.59, 2.11, 12.06], [-6.21, 0.47, 12.06], [-5.15, -1.29, 12.87], [-7.4, 1.29, 13.25], [-3.69, -0.0, 13.96], [-6.09, 2.58, 13.96], [-6.35, 0.0, 14.68], [-8.45, 2.58, 14.68], [-2.64, -1.29, 15.39], [-4.89, 1.29, 15.77], [-5.94, 3.05, 16.58], [-3.83, -0.47, 16.58], [-8.59, 2.11, 17.43], [-6.21, 0.47, 17.43], [-5.15, -1.29, 18.24], [-7.4, 1.29, 18.62], [-3.69, -0.0, 19.33], [-6.09, 2.58, 19.33], [-6.35, 0.0, 20.05], [-8.45, 2.58, 20.05], [-2.64, -1.29, 20.76], [-4.89, 1.29, 21.14], [-5.94, 3.05, 21.95], [-3.83, -0.47, 21.95], [-8.59, 2.08, 22.8], [-6.22, 0.43, 22.81], [-5.18, -1.32, 23.61], [-7.42, 1.23, 23.99], [-3.7, 0.04, 24.63], [-6.08, 2.54, 24.63], [-6.33, -0.06, 25.52], [-8.52, 2.62, 25.35], [-2.64, -1.28, 25.91], [-4.89, 1.29, 26.32], [-6.22, 2.87, 27.2], [-3.55, -0.27, 27.2], [-3.37, 2.39, 6.64], [-1.39, 0.19, 6.64], [-4.63, 3.87, 7.6], [-2.38, 1.29, 7.72], [-13.75, 0.05, 8.49], [-11.62, -2.63, 8.49], [-1.33, -0.03, 9.3], [-3.42, 2.61, 9.3], [-12.68, -1.29, 9.99], [-10.44, -3.87, 10.35], [-11.52, -2.13, 11.17], [-13.85, -0.46, 11.17], [-3.57, 2.11, 12.06], [-1.19, 0.47, 12.06], [-4.62, 3.87, 12.87], [-2.38, 1.29, 13.25], [-13.73, -0.0, 13.96], [-11.64, -2.58, 13.96], [-1.33, 0.0, 14.68], [-3.43, 2.58, 14.68], [-12.68, -1.29, 15.39], [-10.44, -3.87, 15.77], [-11.49, -2.11, 16.58], [-13.87, -0.47, 16.58], [-3.57, 2.11, 17.43], [-1.19, 0.47, 17.43], [-4.62, 3.87, 18.24], [-2.38, 1.29, 18.62], [-13.73, -0.0, 19.33], [-11.64, -2.58, 19.33], [-1.33, 0.0, 20.05], [-3.43, 2.58, 20.05], [-12.68, -1.29, 20.76], [-10.44, -3.87, 21.14], [-11.49, -2.11, 21.95], [-13.87, -0.47, 21.95], [-3.56, 2.15, 22.81], [-1.19, 0.5, 22.8], [-4.6, 3.9, 23.61], [-2.36, 1.36, 23.98], [-13.71, 0.03, 24.76], [-11.65, -2.58, 24.75], [-1.27, -0.03, 25.34], [-3.45, 2.66, 25.5], [-12.68, -1.17, 26.29], [-10.33, -3.77, 26.21], [-11.75, -2.7, 27.53], [-14.18, -0.27, 27.56], [-8.92, -2.77, 6.64], [-11.43, 0.19, 6.64], [-10.18, -1.29, 7.6], [-7.93, -3.87, 7.72], [-8.73, 0.05, 8.49], [-6.6, -2.63, 8.49], [-11.38, -0.03, 9.3], [-8.97, -2.55, 9.3], [-7.66, -1.29, 9.99], [-9.91, 1.29, 10.35], [-6.5, -2.13, 11.17], [-8.83, -0.46, 11.17], [-9.12, -3.05, 12.06], [-11.23, 0.47, 12.06], [-10.17, -1.29, 12.87], [-7.93, -3.87, 13.25], [-8.71, -0.0, 13.96], [-6.62, -2.58, 13.96], [-11.37, 0.0, 14.68], [-8.97, -2.58, 14.68], [-7.66, -1.29, 15.39], [-9.91, 1.29, 15.77], [-6.47, -2.11, 16.58], [-8.85, -0.47, 16.58], [-9.12, -3.05, 17.43], [-11.23, 0.47, 17.43], [-10.17, -1.29, 18.24], [-7.93, -3.87, 18.62], [-8.71, -0.0, 19.33], [-6.62, -2.58, 19.33], [-11.37, 0.0, 20.05], [-8.97, -2.58, 20.05], [-7.66, -1.29, 20.76], [-9.91, 1.29, 21.14], [-6.47, -2.11, 21.95], [-8.85, -0.47, 21.95], [-9.12, -3.09, 22.76], [-11.22, 0.52, 22.77], [-10.17, -1.29, 23.61], [-7.93, -3.86, 23.98], [-8.7, 0.0, 24.77], [-6.64, -2.61, 24.78], [-11.28, -0.15, 25.26], [-9.06, -2.43, 25.24], [-7.67, -1.4, 26.3], [-10.0, 1.19, 26.21], [-6.15, -2.35, 27.61], [-8.62, 0.2, 27.62], [-8.73, 0.05, 41.29], [-6.92, -0.61, 38.82], [-7.35, 1.33, 37.63], [-8.74, 0.04, 36.39], [-6.93, -0.64, 33.95], [-8.75, 0.04, 31.51], [-7.36, 1.3, 30.3], [-6.97, -0.68, 28.96], [-11.94, -0.59, 41.29], [-10.13, -1.26, 38.82], [-10.55, 0.68, 37.63], [-11.94, -0.6, 36.39], [-10.13, -1.28, 33.95], [-11.91, -0.57, 31.46], [-10.55, 0.69, 30.19], [-10.14, -1.29, 28.91], [-4.57, 3.92, 41.29], [-13.33, -1.9, 38.82], [-13.76, 0.04, 37.63], [-4.58, 3.91, 36.39], [-13.33, -1.93, 33.95], [-4.57, 3.93, 31.55], [-13.75, 0.04, 30.33], [-13.3, -1.85, 29.0], [-7.77, 3.28, 41.29], [-5.97, 2.61, 38.82], [-1.9, -0.61, 37.63], [-7.78, 3.27, 36.39], [-5.97, 2.59, 33.95], [-7.78, 3.28, 31.51], [-1.88, -0.58, 30.27], [-5.89, 2.53, 29.21], [-6.49, -2.53, 41.29], [-9.17, 1.97, 38.82], [-5.1, -1.25, 37.63], [-6.49, -2.54, 36.39], [-9.17, 1.94, 33.95], [-6.5, -2.55, 31.51], [-5.12, -1.24, 30.29], [-9.21, 1.96, 29.12], [-9.69, -3.17, 41.29], [-7.88, -3.84, 38.82], [-8.31, -1.9, 37.63], [-9.7, -3.18, 36.39], [-12.38, 1.3, 33.95], [-9.65, -3.14, 31.45], [-8.3, -1.87, 30.22], [-7.9, -3.83, 28.84], [-2.32, 1.34, 41.29], [-11.09, -4.48, 38.82], [-11.51, -2.54, 37.63], [-2.33, 1.33, 36.39], [-11.09, -4.51, 33.95], [-2.31, 1.36, 31.55], [-11.51, -2.52, 30.32], [-11.04, -4.43, 29.14], [-5.53, 0.7, 41.29], [-3.72, 0.03, 38.82], [-4.15, 1.97, 37.63], [-5.53, 0.69, 36.39], [-3.72, 0.01, 33.95], [-5.59, 0.64, 31.56], [-4.14, 1.99, 30.47], [-3.78, 0.14, 29.21]], "largest_force_eV_per_A": 0.05}, "run_times": ["structure search with the learned potential PET-MAD and D3 (208 atoms): 543 s on 16 vCPUs (AMD EPYC).", "r²SCAN+rVV10 potentials and edges of a bulk crystal in our DFT code (12 atoms): 5 s on 16 vCPUs (AMD EPYC).", "HSE06 band edges of a bulk crystal in our DFT code (12 atoms): 39 s on 16 vCPUs (AMD EPYC).", "r²SCAN+rVV10 relaxation of a slab in our DFT code, 7 runs (144 to 208 atoms): 763 to 13,822 s each on 16 vCPUs (AMD EPYC).", "r²SCAN+rVV10 single point of a slab in our DFT code, 2 runs (208 atoms): 1,590 to 4,244 s each on 60 vCPUs (AMD EPYC, Intel Xeon).", "r²SCAN+rVV10 single point of a slab in our DFT code (144 atoms): 925 s on 16 vCPUs (Intel Xeon).", "r²SCAN+rVV10 relaxation of a slab in our DFT code, 2 runs (64 atoms): 42 to 191 s each on 16 vCPUs (Intel Xeon).", "r²SCAN+rVV10 single point of a slab in our DFT code, 2 runs (64 atoms): 54 to 72 s each on 16 vCPUs (AMD EPYC)."]}